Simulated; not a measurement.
{"formula": "RaGa2GeSe6", "space_group": "P1", "property": "orbital make-up of the electronic states", "method": {"name": "r²SCAN+rVV10, with Löwdin's projections of the states", "program": "our DFT code", "known_error": "In our tests on 61 crystals, our DFT code and VASP agreed within 0.05 eV on a centre and 1 point on a share nine times in ten, but another choice of orbitals often changes a share by 10 to 60% of itself, and typically moves a centre by 0.1 eV, or by 0.3 for an early metal's d and 0.7 for a metal's p."}, "notes": ["Our DFT code projects the states on free atoms' orbitals, made orthogonal by Löwdin's method, and our own script averages over energy, so counts and shares are approximate.", "A shell's centre is the mean energy of the middle 80% of its filled states, over all its element's atoms, and its marks are the means around their 10% and 90% points. Its count includes its share of the bonds, so a formally empty shell has one too.", "Energies are from the valence-band top, and states are counted down to −17 eV. A shell may have gaps between its marks, so its centre is a mean and needn't be a level. Weight in a distant band can pull a mark far out, and the centre too.", "The shares of the highest filled and the lowest empty state are means over any states that are degenerate with them. Those within 0.3 eV can differ, since a flatter band nearby can outweigh that state.", "The rest of the states lies in shells that aren't named, such as most elements' outer s, or in no orbital, as between the atoms. Most metals' empty p shells aren't projected on, so their neighbours' counts and shares take in part of that weight.", "The empty d shell of Ra is projected on for the shares, and not for the counts.", "The d shell of Ra is wide enough to take in part of the neighbours' states, so its weight in the filled states can be too high.", "These states are calculated without spin–orbit coupling, which would split Se 4p.", "The remaining notes are on the crystal's structure and ground state.", "Nearly all the compounds of Ra from which the hull is built are copies of like elements' compounds, so a missing competing phase is likelier than usual.", "The gap in r²SCAN+rVV10 is typically 20 to 30% too narrow, by our tests.", "With spin–orbit coupling a gap in r²SCAN+rVV10 is usually too narrow, so it needn't be nearer the real one than the gap without."], "values": {"filled_shells": {"Ga 4s": {"electrons_per_atom": 1.0, "centre_eV": -7.01, "lower_mark_eV": -13.2, "upper_mark_eV": -4.1}, "Ga 4p": {"electrons_per_atom": 1.8, "centre_eV": null, "lower_mark_eV": null, "upper_mark_eV": -1.4}, "Ge 4s": {"electrons_per_atom": 1.3, "centre_eV": -9.38, "lower_mark_eV": -13.9, "upper_mark_eV": -6.5}, "Ge 4p": {"electrons_per_atom": 2.3, "centre_eV": null, "lower_mark_eV": null, "upper_mark_eV": -2.0}, "Se 4p": {"electrons_per_atom": 4.6, "centre_eV": -2.05, "lower_mark_eV": -5.2, "upper_mark_eV": -0.4}}, "shares_within_0.3_eV_of_the_valence_band_top_percent": {"Se 4p": 93, "Ra 6d": 3, "Ga 4p": 1, "the rest": 3}, "shares_within_0.3_eV_of_the_conduction_band_bottom_percent": {"Se 4p": 48, "Ge 4s": 26, "Ra 6d": 5, "Ga 4p": 5, "Ga 4s": 5, "Ge 4p": 1, "the rest": 9}, "shares_of_the_highest_filled_state_percent": {"Se 4p": 93, "Ra 6d": 2, "Ga 4p": 1, "the rest": 4}, "shares_of_the_lowest_empty_state_percent": {"Se 4p": 46, "Ge 4s": 26, "Ga 4p": 7, "Ra 6d": 6, "Ga 4s": 4, "the rest": 10}}, "structure": {"cell": {"a": 6.536, "b": 6.582, "c": 6.645, "alpha": 99.63, "beta": 101.72, "gamma": 99.45}, "sites": [["Ra", "1a", 0, 0, 0], ["Ga", "1a", 0.5408, 0.3883, 0.8224], ["Ga", "1a", 0.804, 0.529, 0.4076], ["Ge", "1a", 0.3881, 0.8125, 0.5485], ["Se", "1a", 0.1244, 0.5815, 0.272], ["Se", "1a", 0.2521, 0.126, 0.5783], ["Se", "1a", 0.4408, 0.7276, 0.8834], ["Se", "1a", 0.5733, 0.2537, 0.138], ["Se", "1a", 0.718, 0.8739, 0.4548], ["Se", "1a", 0.8825, 0.4423, 0.7454]], "relaxed_in": "r²SCAN+rVV10", "starting_structure": "a guess, made by putting other elements into another crystal's structure, with its cell estimated from like compounds, by learned potentials and a fit to DFT's volumes"}, "ground_state": {"method": "r²SCAN+rVV10", "program": "our DFT code", "energy_above_hull_meV_per_atom": 0, "magnetic_order": "none"}, "notes_on_the_results": {"notes": ["Part of Ga 4p lies far down, among the s bands, which pull its lower mark down to −12.8 eV, and can pull its centre too, which comes out at −5.46 eV, so neither is given as a value.", "Part of Ge 4p lies far down, among the s bands, which pull its lower mark down to −12.7 eV, and can pull its centre too, which comes out at −5.38 eV, so neither is given as a value."]}, "run_times": {"this_property": ["Our DFT code, r²SCAN+rVV10 single point with density of states, 2 runs (10 atoms, 4×4×4 k-mesh, 9×9×9 k-mesh for the density of states): 2.6 min each on 16 vCPUs (Intel Xeon).", "Of these, the runs added for the analysis of the shells (methods run: r²SCAN+rVV10) used 42 vCPU-minutes.", "Of these, the runs added for the analysis of the band edges (methods run: r²SCAN+rVV10) used 42 vCPU-minutes.", "A calculation may also rest on runs that weren't added for it."]}}